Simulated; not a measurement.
{"property": "local vibrational modes of a defect", "host": "wurtzite ZnO", "formula": "ZnO", "defect": "Li on a site of Zn paired with an interstitial Li", "symbol": "Li_Zn–Li_i", "charge": "0", "space_group_of_the_host": "P6_3mc", "series": ["Local modes of Li on a site of Zn paired with another defect, in wurtzite ZnO", "Local modes of Li_Zn–Li_i in wurtzite ZnO, by charge", "Local modes of Li_Zn–Li_i(0) across hosts"], "method": "Every value is calculated by DFT, and not measured, in the plane-wave PAW program VASP 6.6.1, and is in the meta-GGA r²SCAN unless it's under another method's name. The cell has 72 sites, on the lattice of r²SCAN in our DFT code, with one mean-value k-point, a cutoff of 500 eV and the PAW files Li_sv_GW, O_GW_new and Zn_GW. Each run began with a rough one in PBEsol. The form and spin that it starts from were the lowest at this charge in HSE06, in a search of many sites, shapes and spins in our DFT code, on an earlier build, in which this charge is stable for some Fermi levels. That leaves out states whose carrier spreads into the host's bands. Such a search misses a lower form in about 4% of cases. r²SCAN relaxed that start, and moved each light atom (Li#2 and Li#1) by ±0.02 Å along three axes. The other force constants began as the perfect supercell's in r²SCAN, with guessed springs for new bonds. Those that a local mode needs were then calculated, by further moves along it, until at least 95% of it lay along calculated moves. That analysis is by our own code. To compare methods, the screened hybrid HSE06 and the GGAs PBEsol and RPBE were each set to relax the defect in that cell, and to move it there along the highest of those modes, up to three (only the highest of a degenerate set), allowing for a small change in their shape. All keep that one lattice. Each method's own would change its values. There is no dispersion term, spin–orbit coupling, temperature or zero-point expansion of the lattice.", "lab_check": "For modes of heavier atoms, r²SCAN passed a check against 45 measured lines in semiconductors, with none in an oxide. It found no mode for one. Its harmonic values of the rest were 2.0% off on average and 9% at worst, and its changes between defects in one host were 8% off, with the right sign in 269 of the 270 that were over 3%. HSE06 was about 2% off, and PBEsol and RPBE 3 to 4% too low. Over both H and heavier atoms, 45 isotope shifts were 4.6% off. Most of the measured lines were read in abstracts, reviews and tables, and no mode in a gap of the host's bands was among them.", "known_error": "In 95 defects in oxides, nitrides and other crystals with wide gaps, a cell of about twice this size changed local modes by 0.5% on average and 2.6% at most, but for one that relaxed otherwise. A 2×2×2 k-mesh changed those of about 120 defects by 0.2% on average and 3% at most. Harder PAW files at 950 eV changed 115 defects' modes by 0.5% on average and 7% at most. Moving every atom changed three defects' by at most 0.2%. A mode near a band's edge can count as local in one cell and not in another, and one can be missed if it's weakly localised, above all in a gap, or if it lies mostly on a displaced neighbour. Under 1,000 cm⁻¹ HSE06's values, which come from its forces, are now and then rough. ", "definitions": "A local mode here lies outside the perfect crystal's phonon bands (over 1% above their top, or in a gap and 2.5% clear of them), and has at least 30% of its kinetic energy on the light atoms and their neighbours. The defect's other atoms may have modes of their own, which are given apart, and only where they were calculated and lie over 2% above the bands. The point group is that of the atoms within about 3 Å of the defect, to 0.05 Å. Modes that it makes degenerate are given as one, at their mean, since the cell's shape and its k-points can split them, and can lower the point group too. Wavenumbers are harmonic unless they're called anharmonic, and are for each element's commonest isotope. Whether a mode shows in infrared absorption or Raman scattering isn't calculated. A light atom's force constants and own wavenumbers are with every other atom held, along its three principal axes, and aren't lines of a spectrum. Its quartiles are those of the wavenumbers among which its kinetic energy along that axis is shared once all atoms move. Inside the host's bands these are rough, since they rest mostly on the perfect crystal's force constants, and are no sharp lines. A small v is a vacancy.", "notes": ["In the search r²SCAN preferred a somewhat different structure, so in r²SCAN this one may be metastable.", "RPBE has no values, as by our test it relaxed to another structure, or put the unpaired electrons elsewhere."], "structure_in_r²SCAN": {"shape": "One Li lies between the sites, with 3 O at 1.81 to 1.96 Å, 1 Li at 2.09 Å and 4 Zn at 2.56 to 2.67 Å. One Li lies between the sites, with 4 O at 1.82 to 2.08 Å, 1 Li at 2.09 Å and 3 Zn at 2.48 to 2.56 Å. A 4-fold site of Zn is empty, 1.22 Å from the Li and 1.06 Å from the Li. Those two atoms are 2.09 Å apart.", "point_group": "Cs", "atoms_Å": {"Li#1": "0.000 0.000 0.000", "Li#2": "0.001 1.239 -1.689", "O#3": "-0.002 0.978 1.520", "O#4": "-0.001 3.032 -1.395", "O#5": "-1.512 0.093 -1.250", "O#6": "1.510 0.087 -1.252", "O#7": "-0.002 1.083 -3.759", "Zn#8": "-0.003 3.070 -3.354", "Zn#9": "-1.660 0.071 -3.247", "Zn#10": "1.655 0.065 -3.251", "Zn#11": "-1.680 -1.802 -0.694", "Zn#12": "1.678 -1.809 -0.693", "Zn#13": "1.652 0.128 2.082", "Zn#14": "-1.658 0.132 2.085"}, "largest_force_left_eV/Å": 0.005}, "electrons_in_r²SCAN": {"net_spin_μB": 0, "least_gap_within_one_spin_at_the_k_point_eV": 2.36, "energies_of_other_net_spins_above_it_unrelaxed_eV": {"2 μB": 2.33}}, "top_of_the_host's_phonon_bands_in_r²SCAN": "584 cm⁻¹, from the force constants of a perfect cell of 140 sites. Those lack the long-range field of the longest longitudinal optical waves, which may lie higher, or in a gap. Without that field a gap among the optical bands can also close, and a mode in it then isn't listed.", "local_modes": [{"r²SCAN_wavenumber_cm⁻¹": 711, "degeneracy": 1, "lies": "22% above the host's phonon bands", "motion": "It's shared by Li#1 and Li#2.", "shares_of_its_kinetic_energy": {"Li#2": 0.39, "Li#1": 0.34, "O#3": 0.12, "O#4": 0.09}, "moves_for_a_longest_of_1": {"Li#1": "0.00 0.24 0.90", "Li#2": "0.01 0.98 -0.21", "O#3": "0.00 -0.29 -0.23", "O#4": "0.00 -0.29 -0.13", "O#5": "0.00 -0.06 -0.02", "O#6": "0.00 -0.06 -0.02", "O#7": "0.00 -0.04 0.04"}, "changes_of_bonds_with_those_moves": {"Li#2–O#4": -1.23, "Li#2–O#6": 0.65, "Li#2–O#5": 0.66, "Li#2–O#7": -0.18, "Li#1–Li#2": 1.33, "Li#2–Zn#8": -0.89, "Li#2–Zn#9": 0.33, "Li#2–Zn#10": 0.33, "Li#1–O#3": -1.24, "Li#1–O#6": 0.58, "Li#1–O#5": 0.58, "Li#1–Zn#11": 0.43, "Li#1–Zn#12": 0.43, "Li#1–Zn#13": -0.73, "Li#1–Zn#14": -0.73}, "direction_of_Li#2's_move": "78° from the c axis", "isotopes_in_r²SCAN": [{"change": "⁶Li in place of ⁷Li at Li#2 and Li#1", "wavenumber_cm⁻¹": 755, "shift_cm⁻¹": 44.0}], "by_method_cm⁻¹": {"r²SCAN": 711, "HSE06": 727, "PBEsol": 687}, "methods'_range_as_%_of_their_mean": 5.5}, {"r²SCAN_wavenumber_cm⁻¹": 653, "degeneracy": 1, "lies": "12% above the host's phonon bands", "motion": "It's shared by Li#1 and Li#2.", "shares_of_its_kinetic_energy": {"Li#2": 0.3, "Li#1": 0.26, "O#3": 0.24, "O#4": 0.14}, "moves_for_a_longest_of_1": {"Li#1": "-0.01 -0.55 -0.74", "Li#2": "0.00 1.00 -0.07", "O#3": "-0.01 0.51 0.31", "O#4": "0.00 -0.41 -0.20", "O#5": "-0.02 -0.05 0.07", "O#6": "0.01 -0.05 0.06"}, "changes_of_bonds_with_those_moves": {"Li#2–O#4": -1.41, "Li#2–O#6": 0.65, "Li#2–O#5": 0.66, "Li#1–Li#2": 0.37, "Li#2–Zn#8": -0.82, "Li#2–Zn#9": 0.42, "Li#2–Zn#10": 0.42, "Li#1–O#3": 1.45, "Li#1–O#6": -0.47, "Li#1–O#5": -0.49, "Li#1–Zn#11": -0.61, "Li#1–Zn#12": -0.6, "Li#1–Zn#13": 0.63, "Li#1–Zn#14": 0.62}, "direction_of_Li#2's_move": "86° from the c axis", "isotopes_in_r²SCAN": [{"change": "⁶Li in place of ⁷Li at Li#2 and Li#1", "wavenumber_cm⁻¹": 684, "shift_cm⁻¹": 31.4}], "by_method_cm⁻¹": {"r²SCAN": 653, "HSE06": 654, "PBEsol": 633}, "methods'_range_as_%_of_their_mean": 3.2}, {"r²SCAN_wavenumber_cm⁻¹": 590, "degeneracy": 1, "lies": "1% above the host's phonon bands, but so near them that the longest longitudinal optical waves, which the cell lacks, may reach it", "motion": "It's mostly a motion of other atoms, with under a tenth of its kinetic energy on Li#2 and Li#1.", "shares_of_its_kinetic_energy": {"O#4": 0.25, "O#3": 0.15, "Li#2": 0.05, "Li#1": 0.04, "O#6": 0.04, "O#5": 0.02}, "moves_for_a_longest_of_1": {"Li#1": "-0.61 -0.09 0.16", "Li#2": "-0.64 0.05 -0.12", "O#3": "0.76 0.11 -0.01", "O#4": "1.00 0.05 0.07", "O#5": "0.26 -0.07 -0.10", "O#6": "0.34 0.15 0.06", "O#7": "0.24 -0.01 0.00", "Zn#11": "0.02 0.05 0.02", "Zn#12": "-0.02 -0.05 0.00", "Zn#13": "-0.06 0.02 0.00", "Zn#14": "-0.06 -0.04 0.00"}, "changes_of_bonds_with_those_moves": {"Li#2–O#6": 0.73, "Li#2–O#5": -0.63, "Li#2–O#7": -0.12, "Li#1–Li#2": 0.31, "Li#2–Zn#8": -0.12, "Li#2–Zn#9": -0.49, "Li#2–Zn#10": 0.38, "Li#1–O#6": 0.8, "Li#1–O#5": -0.51, "Li#1–Zn#11": -0.48, "Li#1–Zn#12": 0.4, "Li#1–Zn#13": 0.22, "Li#1–Zn#14": -0.46}, "isotopes_in_r²SCAN": [{"change": "⁶Li in place of ⁷Li at Li#2 and Li#1", "wavenumber_cm⁻¹": 596, "shift_cm⁻¹": 6.3}], "by_method_cm⁻¹": {"r²SCAN": 590, "HSE06": 602, "PBEsol": 569}, "methods'_range_as_%_of_their_mean": 5.6}, {"r²SCAN_wavenumber_cm⁻¹": 361, "degeneracy": 1, "lies": "in the gap between the host's phonon bands, from 269 to 379 cm⁻¹", "shares_of_its_kinetic_energy": {"Li#2": 0.27, "O#5": 0.22, "O#6": 0.22, "Zn#9": 0.04, "Zn#10": 0.04, "Zn#12": 0.03, "Zn#11": 0.03}, "moves_for_a_longest_of_1": {"Li#1": "-0.04 0.04 -0.01", "Li#2": "-1.00 0.02 0.01", "O#4": "-0.06 0.02 -0.02", "O#5": "-0.53 -0.26 -0.13", "O#6": "-0.52 0.28 0.11", "O#7": "-0.15 0.01 -0.01", "Zn#9": "0.07 0.04 0.11", "Zn#10": "0.07 -0.04 -0.10", "Zn#11": "0.03 0.10 -0.01", "Zn#12": "0.03 -0.11 0.01"}, "changes_of_bonds_with_those_moves": {"Li#2–O#6": 0.24, "Li#2–O#5": -0.24, "Li#2–Zn#9": -0.76, "Li#2–Zn#10": 0.79, "Li#1–O#6": -0.43, "Li#1–O#5": 0.44, "Li#1–Zn#12": 0.15}, "direction_of_Li#2's_move": "89° from the c axis", "isotopes_in_r²SCAN": [{"change": "⁶Li in place of ⁷Li at Li#2 and Li#1", "no_value": "It then mixes with other modes, or no longer counts as local."}]}, {"r²SCAN_wavenumber_cm⁻¹": 352, "degeneracy": 1, "lies": "in the gap between the host's phonon bands, from 269 to 379 cm⁻¹", "motion": "It's shared by Li#1 and Li#2.", "shares_of_its_kinetic_energy": {"Li#1": 0.38, "Li#2": 0.16, "O#5": 0.09, "O#6": 0.07, "Zn#11": 0.02, "O#4": 0.02}, "moves_for_a_longest_of_1": {"Li#1": "1.00 0.08 0.01", "Li#2": "-0.63 0.10 -0.01", "O#3": "0.00 -0.01 0.12", "O#4": "-0.02 0.14 -0.06", "O#5": "0.16 -0.01 0.29", "O#6": "0.10 0.11 -0.24", "O#7": "-0.11 0.02 0.03", "Zn#9": "0.01 0.01 -0.06", "Zn#11": "-0.04 -0.05 -0.06", "Zn#12": "-0.02 0.01 0.06", "Zn#13": "-0.04 -0.02 -0.06"}, "changes_of_bonds_with_those_moves": {"Li#2–O#6": 0.51, "Li#2–O#5": -0.49, "Li#2–Zn#8": -0.12, "Li#2–Zn#9": -0.35, "Li#2–Zn#10": 0.45, "Li#1–O#6": -0.53, "Li#1–O#5": 0.46, "Li#1–Zn#11": 0.78, "Li#1–Zn#12": -0.63, "Li#1–Zn#13": -0.69, "Li#1–Zn#14": 0.63}, "direction_of_Li#1's_move": "90° from the c axis", "isotopes_in_r²SCAN": [{"change": "⁶Li in place of ⁷Li at Li#2 and Li#1", "wavenumber_cm⁻¹": 362, "shift_cm⁻¹": 9.5}]}, {"r²SCAN_wavenumber_cm⁻¹": 346, "degeneracy": 1, "lies": "in the gap between the host's phonon bands, from 269 to 379 cm⁻¹", "shares_of_its_kinetic_energy": {"O#4": 0.3, "Zn#8": 0.09, "Li#2": 0.08, "O#6": 0.08, "Li#1": 0.06, "O#3": 0.06, "O#5": 0.05, "Zn#12": 0.03}, "moves_for_a_longest_of_1": {"Li#1": "-0.52 0.46 0.00", "Li#2": "0.34 0.66 0.22", "O#3": "-0.01 -0.02 0.44", "O#4": "0.00 0.93 -0.38", "O#5": "0.18 0.36 0.08", "O#6": "-0.28 0.30 0.30", "O#7": "0.04 0.07 0.13", "Zn#8": "0.00 -0.08 0.26", "Zn#9": "-0.06 -0.05 -0.07", "Zn#10": "0.04 -0.02 -0.11", "Zn#11": "-0.05 -0.11 0.03", "Zn#12": "0.07 -0.13 -0.02", "Zn#13": "-0.06 0.06 -0.03", "Zn#14": "0.09 0.04 -0.07"}, "changes_of_bonds_with_those_moves": {"Li#2–O#4": 0.16, "Li#2–O#6": -0.25, "Li#2–O#5": 0.27, "Li#2–O#7": 0.14, "Li#2–Zn#8": -0.57, "Li#2–Zn#9": 0.76, "Li#2–Zn#10": 0.33, "Li#1–O#3": 0.11, "Li#1–O#5": -0.59, "Li#1–Zn#12": 0.8, "Li#1–Zn#13": 0.24, "Li#1–Zn#14": -0.45}, "isotopes_in_r²SCAN": [{"change": "⁶Li in place of ⁷Li at Li#2 and Li#1", "wavenumber_cm⁻¹": 349, "shift_cm⁻¹": 2.8}, {"change": "¹⁸O in place of ¹⁶O at O#4", "wavenumber_cm⁻¹": 340, "shift_cm⁻¹": -5.7}]}, {"r²SCAN_wavenumber_cm⁻¹": 331, "degeneracy": 1, "lies": "in the gap between the host's phonon bands, from 269 to 379 cm⁻¹", "shares_of_its_kinetic_energy": {"O#3": 0.31, "Zn#14": 0.11, "Zn#13": 0.1, "Li#1": 0.1, "O#4": 0.06, "Zn#8": 0.04, "O#6": 0.04, "Li#2": 0.03, "O#5": 0.03}, "moves_for_a_longest_of_1": {"Li#1": "0.05 0.21 -0.82", "Li#2": "-0.01 0.40 -0.21", "O#3": "0.00 0.06 -1.00", "O#4": "-0.01 0.39 -0.19", "O#5": "-0.04 0.04 -0.28", "O#6": "0.11 0.03 -0.34", "O#7": "-0.01 0.09 -0.12", "Zn#8": "-0.01 -0.08 0.17", "Zn#9": "0.03 0.01 0.08", "Zn#10": "-0.03 0.01 0.10", "Zn#13": "0.23 -0.08 0.16", "Zn#14": "-0.23 -0.07 0.17"}, "changes_of_bonds_with_those_moves": {"Li#2–O#6": 0.28, "Li#2–O#5": 0.22, "Li#1–Li#2": -0.38, "Li#2–Zn#8": -0.62, "Li#1–O#3": -0.23, "Li#1–O#6": -0.27, "Li#1–O#5": -0.28, "Li#1–Zn#13": 0.86, "Li#1–Zn#14": 0.93}, "isotopes_in_r²SCAN": [{"change": "⁶Li in place of ⁷Li at Li#2 and Li#1", "wavenumber_cm⁻¹": 334, "shift_cm⁻¹": 3.2}, {"change": "¹⁸O in place of ¹⁶O at O#3", "wavenumber_cm⁻¹": 325, "shift_cm⁻¹": -6.5}]}, {"r²SCAN_wavenumber_cm⁻¹": 279, "degeneracy": 1, "lies": "in the gap between the host's phonon bands, from 269 to 379 cm⁻¹", "shares_of_its_kinetic_energy": {"Li#1": 0.14, "Zn#12": 0.1, "Zn#11": 0.09, "Li#2": 0.08, "Zn#9": 0.05, "Zn#10": 0.05, "Zn#13": 0.03, "Zn#8": 0.03}, "moves_for_a_longest_of_1": {"Li#1": "-0.09 0.92 -0.39", "Li#2": "-0.01 -0.05 -0.75", "O#3": "-0.01 -0.01 0.21", "O#4": "-0.01 -0.21 0.10", "Zn#8": "-0.06 -0.12 -0.05", "Zn#9": "0.17 0.08 0.07", "Zn#10": "-0.17 0.05 0.07", "Zn#11": "-0.23 -0.09 -0.09", "Zn#12": "0.24 -0.09 -0.12", "Zn#13": "0.01 0.14 -0.02", "Zn#14": "0.00 0.12 0.01"}, "changes_of_bonds_with_those_moves": {"Li#2–O#6": 0.13, "Li#2–O#5": 0.14, "Li#2–O#7": -0.77, "Li#1–Li#2": -0.28, "Li#2–Zn#8": -0.52, "Li#2–Zn#9": -0.67, "Li#2–Zn#10": -0.65, "Li#1–O#6": -0.21, "Li#1–O#5": -0.35, "Li#1–Zn#11": 0.72, "Li#1–Zn#12": 0.85, "Li#1–Zn#13": 0.31, "Li#1–Zn#14": 0.21}, "isotopes_in_r²SCAN": [{"change": "⁶Li in place of ⁷Li at Li#2 and Li#1", "wavenumber_cm⁻¹": 285, "shift_cm⁻¹": 5.6}]}], "light_atoms_in_r²SCAN": [{"atom": "Li#2", "neighbours_Å": {"O#4": 1.817, "O#6": 1.948, "O#5": 1.948, "O#7": 2.076, "Li#1": 2.094, "Zn#8": 2.475, "Zn#9": 2.559, "Zn#10": 2.56}, "principal_axes": [{"axis": "0.00 0.98 -0.21", "force_constant_eV/Å²": 9.85, "own_wavenumber_cm⁻¹": 618, "quartiles_cm⁻¹": [550, 650, 710]}, {"axis": "0.07 -0.21 -0.98", "force_constant_eV/Å²": 4.47, "own_wavenumber_cm⁻¹": 416, "quartiles_cm⁻¹": [250, 460, 490]}, {"axis": "1.00 0.01 0.06", "force_constant_eV/Å²": 4.39, "own_wavenumber_cm⁻¹": 412, "quartiles_cm⁻¹": [360, 360, 460]}]}, {"atom": "Li#1", "neighbours_Å": {"O#3": 1.807, "O#6": 1.964, "O#5": 1.964, "Li#2": 2.094, "Zn#11": 2.56, "Zn#12": 2.563, "Zn#13": 2.661, "Zn#14": 2.667}, "principal_axes": [{"axis": "0.00 0.36 0.93", "force_constant_eV/Å²": 9.26, "own_wavenumber_cm⁻¹": 599, "quartiles_cm⁻¹": [510, 650, 710]}, {"axis": "0.99 0.14 -0.06", "force_constant_eV/Å²": 4.21, "own_wavenumber_cm⁻¹": 404, "quartiles_cm⁻¹": [350, 350, 450]}, {"axis": "-0.15 0.92 -0.36", "force_constant_eV/Å²": 3.11, "own_wavenumber_cm⁻¹": 347, "quartiles_cm⁻¹": [190, 280, 470]}]}], "bonds_by_method_Å": {"Li#2–O#4": {"r²SCAN": 1.817, "HSE06": 1.811, "PBEsol": 1.819}, "Li#1–O#3": {"r²SCAN": 1.807, "HSE06": 1.792, "PBEsol": 1.815}}, "host_crystal": {"primitive_cell_Å": ["3.2354 0.0000 0.0000", "-1.6177 2.8020 0.0000", "0.0000 0.0000 5.2115"], "supercell_matrices": {"72 sites": [[-1, -3, -1], [1, 3, -1], [3, 0, -1]]}}, "run_times": ["r²SCAN relaxation, force constants and local modes, in VASP, in the small cell (73 atoms): 9,226 s on 16 vCPUs (AMD EPYC).", "HSE06 relaxation and displacements, in VASP, in the small cell (73 atoms): 4,227 s on 32 vCPUs (AMD EPYC).", "PBEsol relaxation and displacements, in VASP, in the small cell (73 atoms): 1,337 s on 16 vCPUs (AMD EPYC).", "RPBE relaxation and displacements, in VASP, in the small cell (73 atoms): 2,838 s on 16 vCPUs (Intel Xeon).", "r²SCAN single point at another spin, in VASP, in the small cell (73 atoms): 221 s on 16 vCPUs (AMD EPYC)."]}